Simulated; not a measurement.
{"formula": "NbVMn", "space_group": "Amm2", "property": "altermagnetism and spin splitting", "method": {"name": "r²SCAN", "program": "dft", "known_error": "Its classing of a given order agreed with a second analysis for all 137 antiferromagnets in our tests, so it is as sure as the calculated order and structure."}, "notes": ["The remaining notes are on the crystal's structure and ground state.", "r²SCAN can give a metal moments that are too large, or that the real one lacks, and can choose the wrong order."], "caution": "The crystal's structure or ground state is in some doubt; see the notes after the results.", "values": {"is_altermagnet": false, "largest_spin_moment_within_a_sphere_μB": 2.49, "best_other_order_less_best_altermagnet_meV_per_magnetic_atom": -74}, "structure": {"cell": {"a": 8.132, "b": 5.025, "c": 8.574}, "sites": [["Nb", "4c", 0.1888, 0, 0], ["Nb", "4c", 0.3105, 0, 0.3296], ["V", "2a", 0, 0, 0.4989], ["V", "2b", 0.5, 0, 0.8421], ["V", "4d", 0, 0.2475, 0.2516], ["Mn", "4c", 0.2565, 0, 0.6648], ["Mn", "4e", 0.5, 0.2458, 0.0818]], "relaxed_in": "r²SCAN", "starting_structure": "a guess, made by putting other elements into another crystal's structure, and relaxing or resizing it with learned potentials"}, "ground_state": {"method": "r²SCAN", "program": "dft", "energy_above_hull_meV_per_atom": 82, "magnetic_order": "antiferromagnetic", "kind_of_order_is_decided_in_this_method": false}, "notes_on_the_results": {"notes": ["In the calculated order, spins are opposed in all of the Mn2–V2 pairs at 2.40 Å and in all of the Mn1–Mn2 pairs at 2.46 Å. An element's sites are numbered as they come in the structure. The real crystal's pattern can be another.", "It isn't an altermagnet, since a translation takes one spin's atoms to the other's, which makes the two spins' bands the same at every k-point. Of the orders that were searched, the best altermagnet lies 74 meV per magnetic atom higher. That compares the best order of each sort on the structure and k-points of the search's rougher runs, and so leaves out what each gains by relaxing.", "The remaining notes are on the crystal's structure and ground state.", "Another structure of this formula, one built by analogy with a form of NbVCr, in space group Imma, lies 34 meV per atom below the crystal.", "The magnetic order is undecided, since the lowest states are too close to rank with confidence.", "Against the structure on which the magnetic orders were first compared, the lowest one's relaxation shifts atoms by up to 0.11 Å."]}}